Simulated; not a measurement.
{"series": "Adsorption of SiMe3(NMe2) on monoclinic HfO₂(001), beyond DFT", "what_changes": "how the surface is ended", "about": "These values are gathered from the members' own records, and the series may have further members that aren't given here. A pair of members is compared in the methods that have both. The methods disagree on it if two put it in opposite orders, each by more than any stated margin, and it's otherwise too close to tell if one is within that margin. Signs are counted likewise. A percentage is null where the mean size is within the margin. Agreement between methods doesn't show that they're right.", "quantities": [{"quantity": "adsorption energy, in eV", "methods_and_checks": ["Plane-wave PAW DFT, with one adsorbate in a periodic slab's cell. A learned potential proposed the poses, r²SCAN+rVV10 relaxed the best, and the other functionals took its lowest structure, which they relaxed again on metals and left as it was elsewhere, so another form may be lower in them. Each value is for the lowest structure found in which the adsorbate stays whole, counted from the clean slab and the free adsorbate, and is negative for binding. A member that reacted in every start, or in effect in its lowest structure, is missing. Reactions weren't searched for and no barrier was calculated, so a member with no remark on a lower product may be only metastable too. Members can also differ in their cell, as each one's coverage shows, and unlike surfaces in their slab's thickness and in how fully they're ended. The methods beyond DFT are single points on r²SCAN+rVV10's structures. The RPA takes the whole slab and PBEsol's orbitals, and rSE adds renormalised single excitations. A CCSD(T)-corrected value is RPA+rSE's on the slab, or failing that r²SCAN+rVV10's, plus CCSD(T)'s difference from it on a capped cluster."], "members": [{"member": "bare monoclinic HfO₂(001)", "note": "0.9 per nm²; N bonded to the surface's Hf at 2.39 Å, with 1 Hf–O bond of the slab opened; counted from a metastable form of the clean slab; in r²SCAN+rVV10 its class is unchecked against measurements; in RPA+rSE its class is unchecked against measurements", "RPA+rSE": -1.88, "RPA": -1.7, "r²SCAN+rVV10": -1.88, "rev-vdW-DF2": -1.47, "RPBE-D3": -1.46, "HSE06-D3": -2.02, "ωB97M-V": -1.93}, {"member": "fluorinated monoclinic HfO₂(001), with 7.6 bridging F per nm²", "note": "0.9 per nm²; N bonded to the surface's Hf at 2.49 Å; counted from a metastable form of the clean slab; in r²SCAN+rVV10 its class is unchecked against measurements; in RPA+rSE its class is unchecked against measurements", "RPA+rSE": -1.38, "RPA": -1.14, "r²SCAN+rVV10": -1.32, "rev-vdW-DF2": -1.05, "RPBE-D3": -1.07, "HSE06-D3": -1.34, "ωB97M-V": -1.42}, {"member": "aminated monoclinic HfO₂(001), with 3.8 bridging NH₂ and 3.8 bridging OH per nm²", "note": "0.9 per nm²; hydrogen-bonded; counted from a metastable form of the clean slab; in r²SCAN+rVV10 its class is unchecked against measurements; in RPA+rSE its class is unchecked against measurements", "RPA+rSE": -0.66, "RPA": -0.49, "r²SCAN+rVV10": -0.72, "rev-vdW-DF2": -0.6, "RPBE-D3": -0.76, "HSE06-D3": -0.86, "ωB97M-V": -0.78}, {"member": "hydroxylated monoclinic HfO₂(001), with 7.6 bridging OH per nm²", "note": "0.9 per nm²; H partly bonded to the surface's Hf at 2.68 Å, hydrogen-bonded; in r²SCAN+rVV10 its class is unchecked against measurements; in RPA+rSE its class is unchecked against measurements", "RPA+rSE": -0.93, "RPA": -0.7, "r²SCAN+rVV10": -0.98, "rev-vdW-DF2": -0.85, "RPBE-D3": -0.92, "HSE06-D3": -1.08, "ωB97M-V": -0.97}], "agreement": {"margin": 0.05, "all methods": {"on_each_member's_sign": {"agree": 4, "disagree": 0}, "on_each_pair's_order": {"agree": 6, "disagree": 0}}, "RPA against RPA+rSE": {"on_each_member's_sign": {"agree": 4, "disagree": 0}, "on_each_pair's_order": {"agree": 6, "disagree": 0}, "mean_difference": 0.205, "mean_absolute_difference_as_percent_of_the_mean_size": 16.9, "mean_absolute_difference_in_changes_between_members_as_percent_of_their_mean_size": 6.3}, "r²SCAN+rVV10 against RPA+rSE": {"on_each_member's_sign": {"agree": 4, "disagree": 0}, "on_each_pair's_order": {"agree": 6, "disagree": 0}, "mean_difference": -0.0125, "mean_absolute_difference_as_percent_of_the_mean_size": 3.5, "mean_absolute_difference_in_changes_between_members_as_percent_of_their_mean_size": 10.0}, "rev-vdW-DF2 against RPA+rSE": {"on_each_member's_sign": {"agree": 4, "disagree": 0}, "on_each_pair's_order": {"agree": 6, "disagree": 0}, "mean_difference": 0.22, "mean_absolute_difference_as_percent_of_the_mean_size": 18.1, "mean_absolute_difference_in_changes_between_members_as_percent_of_their_mean_size": 31.6}, "RPBE-D3 against RPA+rSE": {"on_each_member's_sign": {"agree": 4, "disagree": 0}, "on_each_pair's_order": {"agree": 6, "disagree": 0}, "mean_difference": 0.16, "mean_absolute_difference_as_percent_of_the_mean_size": 17.3, "mean_absolute_difference_in_changes_between_members_as_percent_of_their_mean_size": 45.3}, "HSE06-D3 against RPA+rSE": {"on_each_member's_sign": {"agree": 4, "disagree": 0}, "on_each_pair's_order": {"agree": 6, "disagree": 0}, "mean_difference": -0.113, "mean_absolute_difference_as_percent_of_the_mean_size": 10.9, "mean_absolute_difference_in_changes_between_members_as_percent_of_their_mean_size": 17.8}, "ωB97M-V against RPA+rSE": {"on_each_member's_sign": {"agree": 4, "disagree": 0}, "on_each_pair's_order": {"agree": 6, "disagree": 0}, "mean_difference": -0.0625, "mean_absolute_difference_as_percent_of_the_mean_size": 5.2, "mean_absolute_difference_in_changes_between_members_as_percent_of_their_mean_size": 6.1}}}]}